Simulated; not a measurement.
{"material": "Pmmn TaNi₃(100) on Pnma SrCaSi(100)", "family": "metals on semiconductors and insulators", "design": {"substrate": "SrCaSi", "film": "TaNi3", "fit": 1}, "method": "One abrupt interface between two stoichiometric slabs in vacuum, at 0 K, with the film strained to the substrate. Indices are on the axes of each space group's standard setting. Each crystal was relaxed beforehand in r²SCAN+rVV10 in VASP. The learned potential PET-MAD ranked its faces and endings, and with D3 chose the arrangement, and but for magnetic metals and some other magnets set the film's thinning and inner displacements and each slab's far face, which DFT holds as they are. r²SCAN+rVV10 in our DFT code (PAW, 480 eV, dipole correction) relaxed up to 6 Å on each side of the interface, and the same atoms of each slab alone, for up to three pairs of endings. The values are those of the pair with the highest work of separation less the cost of its two cuts, which is the potential's less what the bare slabs gain in DFT. Band edges are those of the unstrained bulk crystals in HSE06, plus any spin–orbit shift from r²SCAN in VASP, lined up by the atoms' potentials in each slab's middle, and followed to the interface along any field there.", "check_against_measurements": {"summary": "The barriers were compared with published measurements on 249 pairs, whatever face was measured and with a pair's two barriers related by its measured gap, and were 0.45 eV off for electrons and 0.53 for holes (root mean square), with the largest misses on wide gaps. Their differences between two substrates under one metal beat predicting none, though for electrons only narrowly without the gaps of over 5 eV, but those between two metals on one substrate didn't: they were 0.44 eV off against 0.38, though 70% of those measured at 0.2 eV or more had the right sign. The works were compared with those of 62 pairs, mostly from liquid drops on ceramics or glass and then raised by 28% (the median by which the solid metals' calculated surface energies exceed their liquids' measured surface tensions), and were 0.76 J/m² too high on average, most of all on nitrides, SiC and diamond, and their differences were worse than predicting none (1.04 against 0.54 J/m²). The dipole is unchecked. Where two metals' barriers were calculated to differ by 0.65 eV or more, the measured difference was typically a third of that, so a ranking of metals is the calculation's, and may not hold in real contacts. The 25 electron barriers that were calculated at 0.6 eV or less, with 1.5 eV or more for holes, were 0.5 eV too low on average. About a fifth of the library was added after this comparison: most of its magnets, ordered alloys and semimetals, every crystal of over 24 atoms, and those with Pr, Nd or a noble gas. Eleven electron barriers with those metals, seven of them Cr's, were then 0.77 eV off, or 0.43 without Cr on BN, which was 2.2 eV too low. Three more were stopped unfinished.", "properties": {"electron barrier": {"bar": "missed, with an error in a change of substrate of 0.63 eV, against a bar of 0.40 and 1.31 for predicting no change", "least_change_taken_as_resolved": "0.65 eV"}, "hole barrier": {"bar": "missed, with an error in a change of substrate of 0.80 eV, against a bar of 0.40 and 1.71 for predicting no change", "least_change_taken_as_resolved": "0.8 eV"}}, "failed": {"a barrier's change between two metals on one substrate": "an error of 0.44 eV, against a bar of 0.40 and 0.38 for predicting no change", "work of separation": "an error in a change of 1.04 J/m², against a bar of 0.45 and 0.54 for predicting no change"}}, "known_limit": "Against measurements of liquid metals on crystals with a gap, this method's works of separation did worse than predicting no change. They are those of ideal, clean faces, and can be many times the measured ones, above all on diamond, SiC and nitrides.", "warnings": ["Nothing tests how far the two crystals would react in time, or whether this interface could be grown. Other faces, endings or oxygen contents can give very different values."], "substrate": {"formula": "SrCaSi", "space_group": "Pnma", "lattice_lengths_A": [8.066, 4.911, 9.105], "face": "(100)", "cells_in_the_ending": 1, "outer_planes_before_relaxing": "Sr, Ca at 1.0 Å, Si₂ at 1.8 Å, Ca at 2.7 Å", "on_the_relaxed_bare_face": "each element's outermost atom lies at a depth of 0.0 Å for Sr, 0.6 Å for Ca and 1.3 Å for Si", "hse06_gap_eV": 0.84, "r2scan_rvv10_gap_without_spin_orbit_coupling_eV": 0.67, "spin_orbit_coupling_included": true, "bare_ionisation_energy_eV": 2.45, "bare_electron_affinity_eV": 1.61}, "film": {"formula": "TaNi3", "space_group": "Pmmn", "lattice_lengths_A": [4.198, 5.043, 4.493], "face": "(100)", "cells_in_the_ending": 1, "outer_planes_before_relaxing": "TaNi₃, TaNi₃ at 2.1 Å", "on_the_relaxed_bare_face": "each element's outermost atom lies at a depth of 0.0 Å for Ni and 0.1 Å for Ta", "note": "The lattice lengths are the unstrained crystal's, and the bare levels the strained film's.", "bare_work_function_eV": 5.04}, "fit": "2 cells of TaNi₃(100) on 1 of SrCaSi(100), with [010] along [010], in 44.7 Å² and 84 atoms; the film is strained by +1.3% and −2.6% in the plane and +0.4% along its normal", "values": {"electron_barrier_eV": 0.48, "hole_barrier_eV": 0.37, "work_of_separation_J_per_m2": 1.73, "shortest_distance_across_A": 2.75, "interface_dipole_eV": 2.95}, "standard_errors": {}, "definitions": {"electron_barrier_eV": "The substrate's conduction edge less the Fermi level.", "hole_barrier_eV": "The Fermi level less the substrate's valence edge.", "work_of_separation_J_per_m2": "The energy to part the interface into two relaxed slabs, with the film still strained.", "shortest_distance_across_A": "The shortest distance between an atom of the substrate and one of the film.", "interface_dipole_eV": "How far joining raises the film's levels against the substrate's, from where a common vacuum level puts them."}, "search": ["the learned potential PET-MAD, with D3's dispersion, relaxed 32 placings, and has a work of separation of 1.78 J/m² for this one", "SrCaSi ends, before relaxing and in one cell of its face, in Sr, Ca at 1.0 Å, Si₂ at 1.8 Å, Ca at 2.7 Å", "TaNi₃ ends, before relaxing and in one cell of its face, in TaNi₃, TaNi₃ at 2.1 Å"], "other_endings": [], "bonding": "shortest distance across 2.75 Å (Ni–Sr, the film's atom first); contacts within 1.17 times their covalent radii and 0.7 Å of both atoms' shortest: Ni–Sr 8.9 per nm² at 2.75–3.36 Å, Ta–Si 2.2 per nm² at 2.77 Å, Ni–Ca 6.7 per nm² at 2.78–3.06 Å", "structure": {"cell_A": [[4.911, 0.0, 0.0], [0.0, 9.105, 0.0], [0.0, 0.0, 50.4]], "symbols": "Sr Ca Si Si Ca Sr Sr Ca Si Si Ca Sr Sr Ca Si Si Ca Sr Sr Ca Si Si Ca Sr Sr Ca Si Si Ca Sr Sr Ca Si Si Ca Sr Ta Ni Ni Ni Ta Ni Ni Ni Ta Ni Ni Ni Ta Ni Ni Ni Ta Ni Ni Ni Ta Ni Ni Ni Ta Ni Ni Ni Ta Ni Ni Ni Ta Ni Ni Ni Ta Ni Ni Ni Ta Ni Ni Ni Ta Ni Ni Ni", "substrate_atoms": 36, "positions_from_the_learned_potential_A": [[1.23, 7.4, 7.31], [1.22, 3.65, 7.94], [3.68, 5.57, 8.55], [1.23, 0.95, 9.13], [3.68, 8.55, 9.7], [3.68, 2.92, 10.66], [1.23, 6.2, 11.03], [1.23, 0.66, 12.11], [3.68, 8.14, 12.75], [1.23, 3.59, 13.02], [3.68, 5.23, 13.71], [3.68, 1.63, 14.73], [1.23, 7.47, 15.08], [1.23, 3.88, 16.09], [3.68, 5.52, 16.78], [1.23, 0.97, 17.06], [3.68, 8.43, 17.74], [3.68, 2.92, 18.76], [1.23, 6.19, 19.11], [1.23, 0.67, 20.13], [3.68, 8.14, 20.82], [1.23, 3.59, 21.09], [3.68, 5.23, 21.78], [3.68, 1.63, 22.8], [1.23, 7.47, 23.14], [1.23, 3.88, 24.16], [3.68, 5.52, 24.85], [1.23, 0.97, 25.12], [3.68, 8.42, 25.75], [3.68, 2.9, 26.81], [1.23, 6.11, 27.3], [1.23, 0.47, 28.2], [3.68, 8.04, 28.61], [1.23, 3.55, 29.49], [3.68, 5.53, 30.25], [3.68, 1.64, 30.32], [3.68, 0.54, 43.03], [1.22, 0.63, 43.09], [2.41, 2.86, 43.08], [0.03, 2.86, 43.08], [1.22, 3.73, 41.02], [3.68, 3.61, 41.01], [2.45, 1.41, 41.01], [4.9, 1.41, 41.01], [3.68, 0.53, 38.9], [1.22, 0.68, 38.91], [2.45, 2.84, 38.91], [4.9, 2.84, 38.91], [1.22, 3.74, 36.79], [3.68, 3.57, 36.81], [2.44, 1.43, 36.81], [4.91, 1.43, 36.81], [3.68, 0.54, 34.72], [1.22, 0.64, 34.75], [2.43, 2.88, 34.68], [0.01, 2.88, 34.68], [1.22, 3.76, 32.26], [3.68, 3.68, 32.69], [2.43, 1.43, 32.74], [0.01, 1.43, 32.74], [3.68, 5.09, 43.03], [1.22, 5.18, 43.09], [2.41, 7.41, 43.08], [0.03, 7.41, 43.08], [1.22, 8.29, 41.02], [3.68, 8.16, 41.01], [2.45, 5.97, 41.01], [4.9, 5.97, 41.01], [3.68, 5.08, 38.9], [1.22, 5.24, 38.91], [2.45, 7.4, 38.91], [4.9, 7.4, 38.91], [1.22, 8.29, 36.83], [3.68, 8.13, 36.82], [2.44, 5.98, 36.81], [0.0, 5.98, 36.81], [3.68, 5.09, 34.76], [1.22, 5.18, 34.67], [2.44, 7.42, 34.72], [4.91, 7.42, 34.72], [1.22, 8.28, 32.67], [3.68, 8.2, 32.57], [2.46, 5.98, 32.7], [4.9, 5.98, 32.7]], "relaxed_positions_A": [[1.23, 7.4, 7.31], [1.22, 3.65, 7.94], [3.68, 5.57, 8.55], [1.23, 0.95, 9.13], [3.68, 8.55, 9.7], [3.68, 2.92, 10.66], [1.23, 6.2, 11.03], [1.23, 0.66, 12.11], [3.68, 8.14, 12.75], [1.23, 3.59, 13.02], [3.68, 5.23, 13.71], [3.68, 1.63, 14.73], [1.23, 7.47, 15.08], [1.23, 3.88, 16.09], [3.68, 5.52, 16.78], [1.23, 0.97, 17.06], [3.68, 8.43, 17.74], [3.68, 2.92, 18.76], [1.23, 6.19, 19.11], [1.23, 0.67, 20.13], [3.68, 8.14, 20.82], [1.23, 3.59, 21.09], [3.68, 5.23, 21.78], [3.68, 1.63, 22.8], [1.23, 7.47, 23.14], [1.23, 3.88, 24.16], [3.68, 5.52, 24.85], [1.23, 0.97, 25.12], [3.68, 8.4, 25.75], [3.68, 2.92, 26.81], [1.23, 6.09, 27.36], [1.23, 0.49, 28.17], [3.68, 8.04, 28.62], [1.22, 3.53, 29.53], [3.68, 5.51, 30.25], [3.68, 1.61, 30.32], [3.68, 0.54, 43.06], [1.22, 0.63, 43.12], [2.42, 2.86, 43.11], [0.03, 2.86, 43.1], [1.22, 3.74, 41.05], [3.68, 3.61, 41.04], [2.45, 1.41, 41.04], [4.9, 1.41, 41.04], [3.68, 0.53, 38.93], [1.22, 0.68, 38.94], [2.45, 2.84, 38.94], [4.9, 2.84, 38.94], [1.22, 3.74, 36.81], [3.68, 3.56, 36.84], [2.45, 1.43, 36.84], [4.91, 1.43, 36.84], [3.68, 0.53, 34.74], [1.22, 0.65, 34.78], [2.44, 2.88, 34.72], [0.01, 2.88, 34.72], [1.22, 3.78, 32.28], [3.68, 3.66, 32.69], [2.44, 1.44, 32.78], [0.0, 1.44, 32.78], [3.68, 5.09, 43.06], [1.22, 5.18, 43.12], [2.42, 7.41, 43.11], [0.03, 7.41, 43.1], [1.22, 8.29, 41.05], [3.68, 8.16, 41.04], [2.45, 5.97, 41.04], [4.9, 5.97, 41.04], [3.68, 5.08, 38.93], [1.22, 5.24, 38.94], [2.45, 7.4, 38.94], [4.9, 7.4, 38.94], [1.22, 8.29, 36.85], [3.68, 8.12, 36.85], [2.44, 5.97, 36.83], [0.0, 5.98, 36.83], [3.68, 5.09, 34.77], [1.22, 5.19, 34.69], [2.45, 7.42, 34.74], [4.91, 7.42, 34.74], [1.22, 8.28, 32.7], [3.68, 8.2, 32.54], [2.47, 5.98, 32.71], [4.89, 5.98, 32.71]], "largest_force_eV_per_A": 0.011}, "run_times": ["structure search with the learned potential PET-MAD and D3 (84 atoms): 149 s on 16 vCPUs (AMD EPYC).", "r²SCAN+rVV10 potentials and edges of a bulk crystal in our DFT code (12 atoms): 6 s on 16 vCPUs (AMD EPYC).", "HSE06 band edges of a bulk crystal in our DFT code (12 atoms): 9 s on 16 vCPUs (AMD EPYC).", "r²SCAN+rVV10 relaxation of a slab in our DFT code, 3 runs (36 to 84 atoms): 39 to 369 s each on 16 vCPUs (AMD EPYC, Intel Xeon).", "r²SCAN+rVV10 single point of a slab in our DFT code, 3 runs (36 to 84 atoms): 78 to 227 s each on 16 vCPUs (AMD EPYC, Intel Xeon)."]}